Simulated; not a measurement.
{"material": "P6₄22 TaSi₂(0001) on Pa-3 RuS₂(100)", "family": "metals on semiconductors and insulators", "design": {"substrate": "RuS2", "film": "TaSi2", "fit": 1}, "method": "One abrupt interface between two stoichiometric slabs in vacuum, at 0 K, with the film strained to the substrate. Indices are on the axes of each space group's standard setting. Each crystal was relaxed beforehand in r²SCAN+rVV10 in VASP. The learned potential PET-MAD ranked its faces and endings, and with D3 chose the arrangement, and but for magnetic metals and some other magnets set the film's thinning and inner displacements and each slab's far face, which DFT holds as they are. r²SCAN+rVV10 in our DFT code (PAW, 480 eV, dipole correction) relaxed up to 6 Å on each side of the interface, and the same atoms of each slab alone, for up to three pairs of endings. The values are those of the pair with the highest work of separation less the cost of its two cuts, which is the potential's less what the bare slabs gain in DFT. Band edges are those of the unstrained bulk crystals in HSE06, plus any spin–orbit shift from r²SCAN in VASP, lined up by the atoms' potentials in each slab's middle, and followed to the interface along any field there.", "check_against_measurements": {"summary": "The barriers were compared with published measurements on 249 pairs, whatever face was measured and with a pair's two barriers related by its measured gap, and were 0.45 eV off for electrons and 0.53 for holes (root mean square), with the largest misses on wide gaps. Their differences between two substrates under one metal beat predicting none, though for electrons only narrowly without the gaps of over 5 eV, but those between two metals on one substrate didn't: they were 0.44 eV off against 0.38, though 70% of those measured at 0.2 eV or more had the right sign. The works were compared with those of 62 pairs, mostly from liquid drops on ceramics or glass and then raised by 28% (the median by which the solid metals' calculated surface energies exceed their liquids' measured surface tensions), and were 0.76 J/m² too high on average, most of all on nitrides, SiC and diamond, and their differences were worse than predicting none (1.04 against 0.54 J/m²). The dipole is unchecked. Where two metals' barriers were calculated to differ by 0.65 eV or more, the measured difference was typically a third of that, so a ranking of metals is the calculation's, and may not hold in real contacts. The 25 electron barriers that were calculated at 0.6 eV or less, with 1.5 eV or more for holes, were 0.5 eV too low on average. About a fifth of the library was added after this comparison: most of its magnets, ordered alloys and semimetals, every crystal of over 24 atoms, and those with Pr, Nd or a noble gas. Eleven electron barriers with those metals, seven of them Cr's, were then 0.77 eV off, or 0.43 without Cr on BN, which was 2.2 eV too low. Three more were stopped unfinished.", "properties": {"electron barrier": {"bar": "missed, with an error in a change of substrate of 0.63 eV, against a bar of 0.40 and 1.31 for predicting no change", "least_change_taken_as_resolved": "0.65 eV"}, "hole barrier": {"bar": "missed, with an error in a change of substrate of 0.80 eV, against a bar of 0.40 and 1.71 for predicting no change", "least_change_taken_as_resolved": "0.8 eV"}}, "failed": {"a barrier's change between two metals on one substrate": "an error of 0.44 eV, against a bar of 0.40 and 0.38 for predicting no change", "work of separation": "an error in a change of 1.04 J/m², against a bar of 0.45 and 0.54 for predicting no change"}}, "known_limit": "Against measurements of liquid metals on crystals with a gap, this method's works of separation did worse than predicting no change. They are those of ideal, clean faces, and can be many times the measured ones, above all on diamond, SiC and nitrides.", "warnings": ["Nothing tests how far the two crystals would react in time, or whether this interface could be grown. Other faces, endings or oxygen contents can give very different values."], "caution": "Some of these results are doubtful; see the notes after them.", "substrate": {"formula": "RuS2", "space_group": "Pa-3", "lattice_lengths_A": [5.618, 5.618, 5.618], "face": "(100)", "cells_in_the_ending": 1, "outer_planes_before_relaxing": "S₂, Ru₂ at 0.6 Å, S₂ at 1.3 Å, S₂ at 2.8 Å", "on_the_relaxed_bare_face": "each element's outermost atom lies at a depth of 0.0 Å for S and 0.7 Å for Ru", "hse06_gap_eV": 1.75, "r2scan_rvv10_gap_without_spin_orbit_coupling_eV": 0.89, "spin_orbit_coupling_included": true, "bare_ionisation_energy_eV": 6.11, "bare_electron_affinity_eV": 4.36}, "film": {"formula": "TaSi2", "space_group": "P6_422", "lattice_lengths_A": [4.767, 4.767, 6.553], "face": "(0001)", "cells_in_the_ending": 1, "outer_planes_before_relaxing": "TaSi₂, TaSi₂ at 2.2 Å", "on_the_relaxed_bare_face": "each element's outermost atom lies at a depth of 0.0 Å for Si and 0.2 Å for Ta", "note": "The lattice lengths are the unstrained crystal's, and the bare levels the strained film's.", "bare_work_function_eV": 4.19}, "fit": "5 cells of TaSi₂(0001) on 3 of RuS₂(100), with [1-100] along [011], in 94.7 Å² and 234 atoms; the film is strained by +0.0% and −3.8% in the plane and +0.9% along its normal", "values": {"electron_barrier_eV": 0.07, "hole_barrier_eV": 1.68, "work_of_separation_J_per_m2": 2.21, "shortest_distance_across_A": 2.22, "interface_dipole_eV": -0.24}, "standard_errors": {"electron_barrier_eV": 0.2, "hole_barrier_eV": 0.2, "interface_dipole_eV": 0.2}, "definitions": {"electron_barrier_eV": "The substrate's conduction edge less the Fermi level.", "hole_barrier_eV": "The Fermi level less the substrate's valence edge.", "work_of_separation_J_per_m2": "The energy to part the interface into two relaxed slabs, with the film still strained.", "shortest_distance_across_A": "The shortest distance between an atom of the substrate and one of the film.", "interface_dipole_eV": "How far joining raises the film's levels against the substrate's, from where a common vacuum level puts them.", "standard_errors": "Rough allowances for tied endings, a field in a slab, charge in r²SCAN's bands or a semimetal's gap on the k-mesh. They aren't statistical, and leave out the method's own error."}, "search": ["the learned potential PET-MAD, with D3's dispersion, relaxed 32 placings, and has a work of separation of 2.19 J/m² for this one", "RuS₂ ends, before relaxing and in one cell of its face, in S₂, Ru₂ at 0.6 Å, S₂ at 1.3 Å, S₂ at 2.8 Å", "TaSi₂ ends, before relaxing and in one cell of its face, in TaSi₂, TaSi₂ at 2.2 Å", "TaSi₂ is chiral, and the search may have laid it in either hand"], "other_endings": [], "bonding": "shortest distance across 2.22 Å (Si–S, the film's atom first); contacts within 1.17 times their covalent radii and 0.7 Å of both atoms' shortest: Si–S 3.2 per nm² at 2.22–2.51 Å, Ta–S 5.3 per nm² at 2.36–2.75 Å, Si–Ru 5.3 per nm² at 2.56–2.88 Å, Ta–Ru 3.2 per nm² at 2.89–3.06 Å", "structure": {"cell_A": [[5.618, 5.618, 0.0], [-11.236, 5.618, 0.0], [0.0, 0.0, 48.0]], "symbols": "S S Ru Ru S S S S Ru Ru S S S S Ru Ru S S S S Ru Ru S S S S Ru Ru S S S S Ru Ru S S S S Ru Ru S S S S Ru Ru S S S S Ru Ru S S S S Ru Ru S S S S Ru Ru S S S S Ru Ru S S S S Ru Ru S S S S Ru Ru S S S S Ru Ru S S S S Ru Ru S S S S Ru Ru S S S S Ru Ru S S S S Ru Ru S S S S Ru Ru S S S S Ru Ru S S S S Ru Ru S S S S Ru Ru S S S S Ru Ru S S Ta Si Si Ta Si Si Ta Si Si Ta Si Si Ta Si Si Ta Si Si Ta Si Si Ta Si Si Ta Si Si Ta Si Si Ta Si Si Ta Si Si Ta Si Si Ta Si Si Ta Si Si Ta Si Si Ta Si Si Ta Si Si Ta Si Si Ta Si Si Ta Si Si Ta Si Si Ta Si Si Ta Si Si Ta Si Si Ta Si Si Ta Si Si Ta Si Si Ta Si Si Ta Si Si", "substrate_atoms": 144, "positions_from_the_learned_potential_A": [[-2.18, 8.99, 7.04], [-0.63, 6.18, 7.03], [-5.65, 8.31, 7.73], [-2.77, 5.5, 7.74], [-3.44, 7.72, 8.24], [-4.99, 10.53, 8.24], [-7.8, 4.97, 9.81], [-0.62, 7.77, 9.8], [-5.63, 5.61, 10.45], [-2.79, 8.42, 10.45], [-3.45, 6.25, 11.09], [-4.98, 9.06, 11.09], [-2.18, 9.06, 12.63], [-0.63, 6.25, 12.63], [-5.62, 8.43, 13.26], [-2.81, 5.62, 13.26], [-3.44, 7.8, 13.89], [-4.99, 10.61, 13.89], [-7.8, 4.99, 15.44], [-0.63, 7.8, 15.44], [-5.62, 5.62, 16.07], [-2.81, 8.43, 16.07], [-3.44, 6.25, 16.7], [-4.99, 9.06, 16.7], [-2.18, 9.06, 18.25], [-0.63, 6.25, 18.25], [-5.62, 8.43, 18.88], [-2.81, 5.62, 18.88], [-3.44, 7.8, 19.51], [-4.99, 10.61, 19.51], [-7.8, 4.99, 21.06], [-0.63, 7.8, 21.06], [-5.62, 5.62, 21.69], [-2.81, 8.43, 21.69], [-3.44, 6.25, 22.32], [-4.99, 9.06, 22.32], [-2.18, 9.05, 23.87], [-0.63, 6.24, 23.88], [-5.61, 8.42, 24.5], [-2.81, 5.62, 24.53], [-3.45, 7.8, 25.16], [-4.99, 10.6, 25.11], [-7.77, 4.95, 26.63], [-0.69, 7.75, 26.72], [-5.63, 5.61, 27.28], [-2.83, 8.44, 27.38], [-3.54, 6.36, 27.91], [-5.02, 9.17, 27.98], [-7.79, 8.99, 7.04], [-6.25, 6.18, 7.03], [-0.03, 2.7, 7.73], [-8.39, 5.5, 7.74], [-9.06, 7.72, 8.24], [0.63, 4.91, 8.24], [3.43, 4.97, 9.81], [-6.24, 7.77, 9.8], [5.61, 5.61, 10.45], [-8.41, 8.42, 10.45], [-9.07, 6.25, 11.09], [0.64, 3.44, 11.09], [3.44, 3.44, 12.63], [-6.25, 6.25, 12.63], [0.0, 2.81, 13.26], [-8.43, 5.62, 13.26], [2.18, 2.18, 13.89], [0.63, 4.99, 13.89], [3.44, 4.99, 15.44], [-6.25, 7.8, 15.44], [0.0, 0.0, 16.07], [2.81, 2.81, 16.07], [-9.06, 6.25, 16.7], [0.63, 3.44, 16.7], [3.44, 3.44, 18.25], [-6.25, 6.25, 18.25], [0.0, 2.81, 18.88], [-8.43, 5.62, 18.88], [2.18, 2.18, 19.51], [0.63, 4.99, 19.51], [3.44, 4.99, 21.06], [-6.25, 7.8, 21.06], [0.0, 0.0, 21.69], [2.81, 2.81, 21.69], [-9.06, 6.25, 22.32], [0.63, 3.44, 22.32], [3.44, 3.45, 23.86], [-6.25, 6.25, 23.86], [-0.0, 2.8, 24.49], [-8.43, 5.6, 24.47], [-9.05, 7.79, 25.09], [0.63, 4.98, 25.12], [3.48, 4.96, 26.7], [-6.27, 7.76, 26.66], [-5.6, 11.23, 27.27], [-8.39, 8.37, 27.26], [-9.02, 6.26, 27.8], [0.71, 3.47, 27.79], [-2.18, 3.38, 7.04], [-0.63, 0.56, 7.03], [-0.03, 8.31, 7.73], [2.85, 5.5, 7.74], [-3.44, 2.1, 8.24], [-4.99, 4.91, 8.24], [-2.18, 4.97, 9.81], [-0.62, 2.16, 9.8], [-0.01, 5.61, 10.45], [-2.79, 2.8, 10.45], [2.17, 6.25, 11.09], [-4.98, 3.44, 11.09], [-2.18, 3.44, 12.63], [-0.63, 0.63, 12.63], [-0.0, 8.43, 13.26], [2.81, 5.62, 13.26], [-3.44, 2.18, 13.89], [-4.99, 4.99, 13.89], [-2.18, 4.99, 15.44], [-0.63, 2.18, 15.44], [0.0, 5.62, 16.07], [-2.81, 2.81, 16.07], [2.18, 6.25, 16.7], [-4.99, 3.44, 16.7], [-2.18, 3.44, 18.25], [-0.63, 0.63, 18.25], [-0.0, 8.43, 18.88], [2.81, 5.62, 18.88], [-3.44, 2.18, 19.51], [-4.99, 4.99, 19.51], [-2.18, 4.99, 21.06], [-0.63, 2.18, 21.06], [0.0, 5.62, 21.69], [-2.81, 2.81, 21.69], [2.18, 6.25, 22.32], [-4.99, 3.44, 22.32], [-2.18, 3.44, 23.87], [-0.64, 0.63, 23.86], [-0.01, 8.42, 24.51], [2.81, 5.62, 24.51], [-3.44, 2.17, 25.13], [-4.98, 4.99, 25.11], [-2.16, 4.95, 26.74], [-0.66, 2.15, 26.69], [-0.0, 5.59, 27.35], [-2.84, 2.78, 27.28], [2.07, 6.32, 27.88], [-4.92, 3.5, 27.82], [-5.88, 4.46, 40.86], [-3.26, 3.65, 40.96], [-8.49, 5.27, 40.97], [-2.51, 9.51, 38.75], [-6.21, 5.81, 38.75], [-5.55, 3.11, 38.75], [-7.56, 6.14, 36.58], [-4.97, 5.45, 36.57], [-6.78, 3.47, 36.57], [-5.89, 4.46, 34.35], [-3.21, 3.68, 34.36], [-8.56, 5.25, 34.4], [-2.5, 9.5, 32.27], [-6.27, 5.82, 32.14], [-5.58, 3.11, 32.16], [-7.62, 6.24, 29.86], [-5.18, 5.39, 29.88], [-1.37, 9.09, 29.84], [1.99, 2.21, 40.86], [-6.63, 7.03, 40.96], [-0.63, 3.02, 40.97], [-0.26, 1.65, 38.75], [1.65, 3.56, 38.75], [-8.92, 6.48, 38.75], [0.3, 3.9, 36.58], [2.89, 3.2, 36.57], [1.08, 1.23, 36.57], [1.98, 2.23, 34.35], [-6.57, 7.06, 34.36], [-0.69, 3.0, 34.4], [-0.25, 1.67, 32.25], [1.7, 3.58, 32.17], [-8.87, 6.47, 32.18], [0.29, 3.93, 30.08], [2.9, 3.26, 29.8], [1.07, 1.33, 30.1], [-4.75, 8.95, 40.86], [-2.13, 8.15, 40.96], [3.87, 4.14, 40.97], [-7.0, 8.39, 38.75], [-5.09, 10.31, 38.75], [-4.42, 7.6, 38.75], [4.79, 5.02, 36.58], [-3.85, 9.94, 36.57], [-5.66, 7.97, 36.57], [-4.75, 8.95, 34.36], [-2.07, 8.15, 34.39], [3.8, 4.12, 34.37], [-7.0, 8.41, 32.15], [-5.07, 10.33, 32.22], [-4.44, 7.58, 32.24], [4.91, 5.03, 30.02], [-3.79, 9.86, 30.13], [-5.58, 7.96, 30.04], [-1.38, 5.58, 40.86], [1.24, 4.78, 40.96], [-4.0, 6.39, 40.97], [-3.63, 5.02, 38.75], [-1.72, 6.94, 38.75], [-1.05, 4.23, 38.75], [-3.07, 7.27, 36.58], [-0.48, 6.57, 36.57], [-2.29, 4.6, 36.57], [-1.39, 5.58, 34.37], [1.29, 4.83, 34.33], [-4.06, 6.34, 34.37], [-3.68, 5.01, 32.16], [-1.69, 6.92, 32.2], [-1.06, 4.23, 32.23], [-3.09, 7.17, 30.11], [-0.53, 6.49, 29.74], [-2.22, 4.59, 30.08], [3.11, 6.71, 40.86], [0.11, 0.28, 40.96], [0.5, 7.52, 40.97], [0.86, 6.14, 38.75], [-2.84, 2.44, 38.75], [3.44, 5.36, 38.75], [-4.19, 2.77, 36.58], [-1.6, 2.08, 36.57], [2.2, 5.72, 36.57], [3.12, 6.71, 34.36], [0.17, 0.31, 34.39], [0.45, 7.48, 34.34], [0.88, 6.16, 32.09], [-2.82, 2.43, 32.16], [3.5, 5.36, 32.2], [-4.22, 2.82, 30.01], [-1.61, 2.05, 29.95], [2.38, 5.73, 29.99]], "relaxed_positions_A": [[-2.18, 8.99, 7.04], [-0.63, 6.18, 7.03], [-5.65, 8.31, 7.73], [-2.77, 5.5, 7.74], [-3.44, 7.72, 8.24], [-4.99, 10.53, 8.24], [-7.8, 4.97, 9.81], [-0.62, 7.77, 9.8], [-5.63, 5.61, 10.45], [-2.79, 8.42, 10.45], [-3.45, 6.25, 11.09], [-4.98, 9.06, 11.09], [-2.18, 9.06, 12.63], [-0.63, 6.25, 12.63], [-5.62, 8.43, 13.26], [-2.81, 5.62, 13.26], [-3.44, 7.8, 13.89], [-4.99, 10.61, 13.89], [-7.8, 4.99, 15.44], [-0.63, 7.8, 15.44], [-5.62, 5.62, 16.07], [-2.81, 8.43, 16.07], [-3.44, 6.25, 16.7], [-4.99, 9.06, 16.7], [-2.18, 9.06, 18.25], [-0.63, 6.25, 18.25], [-5.62, 8.43, 18.88], [-2.81, 5.62, 18.88], [-3.44, 7.8, 19.51], [-4.99, 10.61, 19.51], [-7.8, 4.99, 21.06], [-0.63, 7.8, 21.06], [-5.62, 5.62, 21.69], [-2.81, 8.43, 21.69], [-3.44, 6.25, 22.32], [-4.99, 9.06, 22.32], [-2.18, 9.05, 23.87], [-0.64, 6.25, 23.87], [-5.62, 8.42, 24.49], [-2.81, 5.61, 24.52], [-3.45, 7.8, 25.16], [-4.99, 10.6, 25.12], [-7.78, 4.94, 26.64], [-0.69, 7.74, 26.68], [-5.65, 5.61, 27.3], [-2.82, 8.46, 27.43], [-3.56, 6.35, 27.93], [-5.02, 9.21, 28.0], [-7.79, 8.99, 7.04], [-6.25, 6.18, 7.03], [-0.03, 2.7, 7.73], [-8.39, 5.5, 7.74], [-9.06, 7.72, 8.24], [0.63, 4.91, 8.24], [3.43, 4.97, 9.81], [-6.24, 7.77, 9.8], [5.61, 5.61, 10.45], [-8.41, 8.42, 10.45], [-9.07, 6.25, 11.09], [0.64, 3.44, 11.09], [3.44, 3.44, 12.63], [-6.25, 6.25, 12.63], [0.0, 2.81, 13.26], [-8.43, 5.62, 13.26], [2.18, 2.18, 13.89], [0.63, 4.99, 13.89], [3.44, 4.99, 15.44], [-6.25, 7.8, 15.44], [0.0, 0.0, 16.07], [2.81, 2.81, 16.07], [-9.06, 6.25, 16.7], [0.63, 3.44, 16.7], [3.44, 3.44, 18.25], [-6.25, 6.25, 18.25], [0.0, 2.81, 18.88], [-8.43, 5.62, 18.88], [2.18, 2.18, 19.51], [0.63, 4.99, 19.51], [3.44, 4.99, 21.06], [-6.25, 7.8, 21.06], [0.0, 0.0, 21.69], [2.81, 2.81, 21.69], [-9.06, 6.25, 22.32], [0.63, 3.44, 22.32], [3.45, 3.44, 23.85], [-6.25, 6.24, 23.85], [-0.01, 2.81, 24.48], [-8.42, 5.59, 24.47], [-9.05, 7.8, 25.09], [0.62, 4.99, 25.11], [3.48, 4.97, 26.68], [-6.26, 7.76, 26.65], [-5.6, 11.28, 27.29], [-8.36, 8.37, 27.27], [-9.02, 6.27, 27.81], [0.75, 3.48, 27.83], [-2.18, 3.38, 7.04], [-0.63, 0.56, 7.03], [-0.03, 8.31, 7.73], [2.85, 5.5, 7.74], [-3.44, 2.1, 8.24], [-4.99, 4.91, 8.24], [-2.18, 4.97, 9.81], [-0.62, 2.16, 9.8], [-0.01, 5.61, 10.45], [-2.79, 2.8, 10.45], [2.17, 6.25, 11.09], [-4.98, 3.44, 11.09], [-2.18, 3.44, 12.63], [-0.63, 0.63, 12.63], [0.0, 8.43, 13.26], [2.81, 5.62, 13.26], [-3.44, 2.18, 13.89], [-4.99, 4.99, 13.89], [-2.18, 4.99, 15.44], [-0.63, 2.18, 15.44], [0.0, 5.62, 16.07], [-2.81, 2.81, 16.07], [2.18, 6.25, 16.7], [-4.99, 3.44, 16.7], [-2.18, 3.44, 18.25], [-0.63, 0.63, 18.25], [0.0, 8.43, 18.88], [2.81, 5.62, 18.88], [-3.44, 2.18, 19.51], [-4.99, 4.99, 19.51], [-2.18, 4.99, 21.06], [-0.63, 2.18, 21.06], [0.0, 5.62, 21.69], [-2.81, 2.81, 21.69], [2.18, 6.25, 22.32], [-4.99, 3.44, 22.32], [-2.18, 3.44, 23.86], [-0.63, 0.63, 23.85], [-0.02, 8.42, 24.5], [2.81, 5.62, 24.49], [-3.43, 2.17, 25.12], [-4.98, 4.98, 25.12], [-2.16, 4.96, 26.75], [-0.64, 2.18, 26.67], [-0.02, 5.6, 27.37], [-2.81, 2.76, 27.34], [2.07, 6.28, 27.85], [-4.91, 3.49, 27.85], [-5.86, 4.47, 40.93], [-3.24, 3.67, 41.02], [-8.48, 5.28, 41.03], [-2.49, 9.53, 38.81], [-6.19, 5.83, 38.81], [-5.53, 3.12, 38.81], [-7.55, 6.16, 36.64], [-4.96, 5.46, 36.63], [-6.77, 3.49, 36.63], [-5.88, 4.48, 34.42], [-3.19, 3.69, 34.4], [-8.54, 5.27, 34.42], [-2.49, 9.51, 32.29], [-6.25, 5.83, 32.17], [-5.57, 3.13, 32.21], [-7.62, 6.26, 29.87], [-5.18, 5.35, 29.88], [-1.34, 9.11, 29.81], [2.0, 2.23, 40.93], [-6.61, 7.04, 41.02], [-0.61, 3.04, 41.03], [-0.25, 1.66, 38.81], [1.67, 3.58, 38.81], [-8.9, 6.49, 38.81], [0.32, 3.91, 36.64], [2.91, 3.21, 36.63], [1.1, 1.24, 36.63], [1.99, 2.23, 34.4], [-6.56, 7.08, 34.4], [-0.67, 3.0, 34.43], [-0.24, 1.69, 32.25], [1.7, 3.6, 32.21], [-8.87, 6.51, 32.17], [0.3, 3.9, 30.11], [2.87, 3.3, 29.79], [1.03, 1.34, 30.05], [-4.74, 8.97, 40.93], [-2.12, 8.16, 41.02], [3.88, 4.16, 41.03], [-6.99, 8.41, 38.81], [-5.07, 10.32, 38.81], [-4.41, 7.62, 38.81], [4.81, 5.03, 36.64], [-3.83, 9.96, 36.63], [-5.64, 7.98, 36.63], [-4.73, 8.97, 34.41], [-2.06, 8.18, 34.43], [3.82, 4.12, 34.41], [-6.96, 8.44, 32.18], [-5.03, 10.35, 32.22], [-4.4, 7.58, 32.27], [4.94, 4.98, 30.01], [-3.71, 9.8, 30.06], [-5.54, 7.94, 30.07], [-1.37, 5.6, 40.93], [1.25, 4.79, 41.02], [-3.98, 6.41, 41.03], [-3.62, 5.03, 38.81], [-1.7, 6.95, 38.81], [-1.04, 4.25, 38.81], [-3.05, 7.28, 36.64], [-0.46, 6.59, 36.63], [-2.27, 4.61, 36.63], [-1.37, 5.59, 34.43], [1.29, 4.84, 34.38], [-4.04, 6.36, 34.43], [-3.67, 5.03, 32.21], [-1.68, 6.95, 32.23], [-1.06, 4.24, 32.25], [-3.05, 7.16, 30.14], [-0.5, 6.47, 29.73], [-2.21, 4.58, 30.12], [3.13, 6.72, 40.93], [0.13, 0.3, 41.02], [0.51, 7.53, 41.03], [0.88, 6.16, 38.81], [-2.82, 2.46, 38.81], [3.46, 5.37, 38.81], [-4.18, 2.79, 36.64], [-1.59, 2.09, 36.63], [2.22, 5.73, 36.63], [3.12, 6.72, 34.42], [0.18, 0.33, 34.42], [0.47, 7.49, 34.39], [0.9, 6.18, 32.13], [-2.79, 2.44, 32.19], [3.53, 5.39, 32.2], [-4.23, 2.84, 30.05], [-1.65, 2.15, 29.68], [2.43, 5.79, 29.98]], "largest_force_eV_per_A": 0.025}, "notes_on_the_results": {"warnings": ["The Fermi level has reached r²SCAN's own conduction band, whose carriers hold it back, so the barriers are less sure. The edges are read just behind the relaxed atoms."]}, "run_times": ["structure search with the learned potential PET-MAD and D3 (234 atoms): 558 s on 16 vCPUs (AMD EPYC).", "r²SCAN+rVV10 potentials and edges of a bulk crystal in our DFT code (12 atoms): 5 s on 16 vCPUs (AMD EPYC).", "HSE06 band edges of a bulk crystal in our DFT code (12 atoms): 9 s on 16 vCPUs (AMD EPYC).", "r²SCAN+rVV10 relaxation of a slab in our DFT code, 3 runs (90 to 234 atoms): 81 to 1,079 s each on 16 vCPUs (Intel Xeon).", "r²SCAN+rVV10 single point of a slab in our DFT code (234 atoms): 526 s on 60 vCPUs (Intel Xeon).", "r²SCAN+rVV10 single point of a slab in our DFT code, 2 runs (90 to 144 atoms): 186 to 399 s each on 16 vCPUs (Intel Xeon)."]}